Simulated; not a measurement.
{"property": "how strain changes a point defect's energies", "host": "β-Si3N4", "formula": "Si3N4", "defect": "Ge on a site of Si paired with Hf on a site of Si", "symbol": "Ge_Si–Hf_Si", "method": "Plane-wave PAW DFT, in a supercell of 168 sites with one k-point away from Γ, Gaussian smearing of 0.01 eV and no symmetry, at 0 K and without vibrations, dispersion or spin–orbit coupling. Each charge starts from its own lowest site, structure and spin, which a search of many sites, rebonded shapes and random moves had found in r²SCAN and HSE06, without strain and with an older build. HSE06 relaxed the atoms to 0.005 eV/Å without strain, and to 0.01 at each strain of the series. DD-r²SCAN and r²SCAN each moved the atoms again, without strain. Each method has its own lattice and elastic constants, and its cutoff's middle is 510 eV in HSE06, 570 eV in DD-r²SCAN and 570 eV in r²SCAN. DD-r²SCAN is a dielectric-dependent global hybrid on r²SCAN, whose 24.8% of exact exchange is the inverse of r²SCAN's optical permittivity. Each relaxed cell was searched for lower electronic states. A strained one starts from the unstrained structure and magnetic order, so another form may come lower under strain. Dipoles come from the stress less the perfect supercell's, averaged over the defect's own symmetry. Charged formation energies have Kumagai and Oba's correction, with r²SCAN's static permittivity and its slope in the strain. Their dipoles take the band edge's own slope, in place of the program's estimated offset.", "known_error": "Against measurements, and as a share of their mean size, HSE06 missed the volumes of 12 dopants in Si, Ge, GaAs and diamond by 20% on average, the pressure shifts of 16 levels in Si, Ge, GaAs and InP by 19%, and the traceless dipoles of 6 defects in Si and diamond by 26%, with every clear sign right. Most of those levels' shifts are largely the band's own. No other host was checked, and so no oxide or nitride.", "definitions": "Strain and stress are positive in tension. The conventional cell's a lies along x and its b in the plane of x and y, and tensors are listed as xx, yy, zz, yz, xz and xy. The elastic dipole is minus the formation energy's slope in the strain, with the atoms' chemical potentials fixed. The relaxation volume is that energy's slope in the pressure, where 1 Å³ is 6.24 meV/GPa. It's the crystal's change of volume at a fixed number of sites. An atom's listed neighbours are only its nearest, and may leave out bonds that are over about a tenth longer. A charged defect's values depend on where its electrons go, and have the Fermi level tied to the valence band's top unless they name the conduction band. Where a strain splits either edge, dipoles and slopes take its mean, while the series takes the highest valence state and the lowest conduction one. Under biaxial strain the crystal is a film on the named plane with a free face, and under uniaxial stress a bar along the named direction with free sides, both by linear elasticity. Slopes are for the printed orientation under each equivalent plane or direction. The series takes at each sign the one that lowers the energy most, as if the defect could turn. Each charge is oriented and turned by itself, so the difference of two charges' printed slopes needn't be a level's. The values hold only for the printed form and its copies under the host's symmetry. Any form on an unlike site or along an unlike bond wasn't strained, though it can lie close in energy and have slopes of the other sign.", "notes": ["At the charge 0: In the search this pair lay above its separated parts at every Fermi level, so it isn't bound, and would last only while they can't move."], "host_crystal": {"space_group": "P6_3/m", "a_b_c_Å": {"HSE06": [7.598, 7.598, 2.903], "DD-r²SCAN": [7.566, 7.566, 2.892], "r²SCAN": [7.605, 7.605, 2.906]}, "volume_per_atom_Å3": {"HSE06": 10.36, "DD-r²SCAN": 10.24, "r²SCAN": 10.4}, "bulk_modulus_GPa": {"HSE06": 257, "DD-r²SCAN": 269, "r²SCAN": 254}, "elastic_constants_in_HSE06_GPa": {"C11": 439, "C12": 199, "C13": 116, "C33": 571, "C44": 109, "C66": 120}, "band_gap_eV": {"HSE06": 5.78, "DD-r²SCAN": 7.01, "r²SCAN": 4.99}, "gap_under_pressure_meV_per_GPa": {"HSE06": 13.8, "DD-r²SCAN": 14.1, "r²SCAN": 14.4}, "dipole_to_add_per_unit_charge_for_the_conduction_band_in_HSE06_eV": [-4.3, -4.3, 21.1, 0.0, 0.0, 0.0]}, "states": [{"charge": 0, "net_spin_μB": 0, "structure_in_HSE06": {"point_group_within_0.1_Å": "1", "in_words": "One Ge has 4 N at 1.80 to 1.83 Å, and lies on a site of Si, which in the perfect crystal has 4 neighbours at a mean 1.73 Å. One Hf has 4 N at 1.98 to 1.99 Å, and lies 0.21 Å from a site of Si, which in the perfect crystal has 4 neighbours at a mean 1.73 Å. The host's other largest moves are N by 0.33 Å and N by 0.31 Å.", "nearest_atoms_Å": ["Ge 0.14 -1.44 -0.74", "Hf -0.14 1.44 0.74", "N 0.09 -0.53 0.81", "N 1.58 -2.53 -0.74", "N -1.33 -2.51 -0.73", "N 0.09 -0.43 -2.27", "N -1.05 1.80 2.47", "N 1.75 2.01 0.73", "N -1.05 1.78 -0.99"]}, "Bader_charges_and_volumes_in_HSE06": "Ge +2.27 e and 7.8 Å³; Hf +2.45 e and 11.0 Å³; the perfect host's N -2.39 e and 15.7 Å³; the perfect host's Si +3.19 e and 3.2 Å³", "elastic_dipole_eV": {"HSE06": [27.1, 19.5, 31.6, -0.5, 0.1, 0.1], "DD-r²SCAN": [28.0, 20.1, 32.7, -0.5, 0.1, 0.0], "r²SCAN": [26.8, 19.4, 31.3, -0.5, 0.1, 0.0]}, "relaxation_volume_Å3": {"HSE06": 16.2, "DD-r²SCAN": 15.9, "r²SCAN": 16.2}, "slopes_of_the_formation_energy": {"meV_per_%_of_biaxial_strain": {"(0 0 1)": {"HSE06": -337, "DD-r²SCAN": -349, "r²SCAN": -338}}, "meV_per_%_of_strain_under_uniaxial_stress": {"[1 0 0]": {"HSE06": -151, "DD-r²SCAN": -156, "r²SCAN": -150}, "[1 1 0]": {"HSE06": -72, "DD-r²SCAN": -73, "r²SCAN": -72}, "[0 1 0]": {"HSE06": -69, "DD-r²SCAN": -72, "r²SCAN": -71}}}}, {"charge": -2, "net_spin_μB": 0, "structure_in_HSE06": {"point_group_within_0.1_Å": "1", "in_words": "One Hf lies between the sites, with 4 N at 1.92 to 2.17 Å, 1 N at 2.39 Å and 1 Si at 2.77 Å. One Ge lies between the sites, with 3 N at 1.92 to 2.05 Å. A site of Si, which in the perfect crystal has 4 neighbours at a mean 1.73 Å, is empty, with 1 N at 1.75 Å and 3 N at 1.95 to 2.13 Å from its middle. A site of Si, which in the perfect crystal has 4 neighbours at a mean 1.73 Å, is empty, with 4 N at 1.76 to 1.92 Å from its middle. The host's other largest moves are N by 0.48 Å and N by 0.31 Å.", "nearest_atoms_Å": ["Ge -1.34 -0.67 1.28", "Hf 0.80 0.11 -0.64", "N -0.58 0.78 -3.21", "N -0.97 0.64 -0.07", "N 1.95 0.98 0.99", "N 0.49 -1.56 1.04", "N -0.79 0.65 2.68", "N 0.51 -1.65 -1.69", "N 2.12 1.05 -1.86", "N -3.18 1.13 1.21", "Si 0.50 -2.62 -0.33"]}, "Bader_charges_and_volumes_in_HSE06": "Hf +2.50 e and 10.5 Å³; Ge +1.15 e and 15.3 Å³", "elastic_dipole_eV": {"HSE06": [39.3, 26.2, 11.8, -0.5, -6.9, -3.5], "DD-r²SCAN": [40.9, 27.3, 11.5, -0.6, -7.5, -3.6], "r²SCAN": [39.5, 26.3, 11.3, -0.6, -7.0, -3.7]}, "relaxation_volume_Å3": {"HSE06": 16.4, "DD-r²SCAN": 16.2, "r²SCAN": 16.5}, "relaxation_volume_with_the_Fermi_level_at_the_conduction_band_Å3": {"HSE06": 12.0, "DD-r²SCAN": 11.7, "r²SCAN": 11.9}, "slopes_of_the_formation_energy": {"meV_per_%_of_biaxial_strain": {"(0 0 1)": {"HSE06": -608, "DD-r²SCAN": -636, "r²SCAN": -613}}, "meV_per_%_of_strain_under_uniaxial_stress": {"[1 0 0]": {"HSE06": -268, "DD-r²SCAN": -280, "r²SCAN": -271}, "[1 1 0]": {"HSE06": -85, "DD-r²SCAN": -90, "r²SCAN": -85}, "[0 1 0]": {"HSE06": -172, "DD-r²SCAN": -179, "r²SCAN": -176}}}}], "levels": [{"transition": "(0/-2)", "notes": ["These charges' lowest forms are different centres, on unlike sites, along unlike axes or with their parts exchanged. So this level and its shifts hold only if the defect can move from one to the other."], "above_the_valence_band_eV": {"HSE06": 4.38, "DD-r²SCAN": 5.01, "r²SCAN": 3.68}, "growth_of_its_distance_from_the_valence_band_meV_per_GPa": {"HSE06": 1, "DD-r²SCAN": 1, "r²SCAN": 1}, "growth_of_its_distance_from_the_conduction_band_meV_per_GPa": {"HSE06": 13, "DD-r²SCAN": 13, "r²SCAN": 13}}], "agreement_of_the_methods": "Each of the defect's volumes and slopes has 3 methods. Of the 12 that aren't close to zero, they agree on every sign, and their range is a median 4% of the largest size.", "series_in_HSE06": {"hydrostatic_pressure": {"volume_change_%": [-1.5, 0.0, 1.5], "pressure_GPa": [3.96, 0.0, -3.74], "band_gap_eV": [5.837, 5.784, 5.731], "charge_0": {"change_in_formation_energy_meV": [392, 0, -384], "mean_distance_from_Ge_to_its_4_nearest_N_Å": [1.806, 1.814, 1.822], "mean_distance_from_Hf_to_its_4_nearest_N_Å": [1.978, 1.985, 1.991]}, "charge_-2": {"change_in_formation_energy_meV": [388, 0, -403], "mean_distance_from_Hf_to_its_3_nearest_N_Å": [1.999, 2.01, 2.02], "mean_distance_from_Ge_to_its_3_nearest_N_Å": [1.98, 1.99, 2.0]}, "(0/-2)_between_different_centres_above_the_valence_band_eV": [4.379, 4.381, 4.372]}, "biaxial_strain_on_(0 0 1)": {"strain_%": [-2.0, -1.0, 0.0, 1.0, 2.0], "stress_GPa": [-12.24, -6.02, 0.0, 5.8, 11.34], "volume_change_per_unit_strain": 1.59, "band_gap_eV": [5.433, 5.61, 5.784, 5.918, 5.763], "rise_of_the_valence_top_beyond_its_mean_slope_meV": [2, 1, 0, 1, 4], "charge_0": {"change_in_formation_energy_meV": [644, 330, 0, -344, -698], "mean_distance_from_Ge_to_its_4_nearest_N_Å": [1.8, 1.807, 1.814, 1.822, 1.829], "mean_distance_from_Hf_to_its_4_nearest_N_Å": [1.974, 1.979, 1.985, 1.991, 1.998]}, "charge_-2": {"change_in_formation_energy_meV": [1166, 597, 0, -618, -1259], "mean_distance_from_Hf_to_its_3_nearest_N_Å": [1.99, 1.999, 2.01, 2.02, 2.031], "mean_distance_from_Ge_to_its_3_nearest_N_Å": [1.966, 1.978, 1.99, 2.002, 2.014]}, "(0/-2)_between_different_centres_above_the_valence_band_eV": [4.642, 4.514, 4.381, 4.244, 4.1]}, "uniaxial_stress_along_[1 0 0]_unless_another_is_named": {"strain_%": [-1.0, 0.0, 1.0], "stress_GPa": [-3.38, 0.0, 3.43], "volume_change_per_unit_strain": 0.46, "band_gap_eV": [5.732, 5.784, 5.831], "charge_0": {"direction": ["[0 1 0]", null, "[1 0 0]"], "change_in_formation_energy_meV": [64, 0, -158], "mean_distance_from_Ge_to_its_4_nearest_N_Å": [1.812, 1.814, 1.816], "mean_distance_from_Hf_to_its_4_nearest_N_Å": [1.984, 1.985, 1.989]}, "charge_-2": {"direction": ["[1 1 0]", null, "[1 0 0]"], "change_in_formation_energy_meV": [80, 0, -276], "mean_distance_from_Hf_to_its_3_nearest_N_Å": [2.006, 2.01, 2.015], "mean_distance_from_Ge_to_its_3_nearest_N_Å": [1.992, 1.99, 1.993]}, "(0/-2)_between_different_centres_above_the_valence_band_eV": [4.389, 4.381, 4.322]}}, "run_times": ["HSE06 relaxation and search for lower states of the perfect supercell, in the DFT code (168 atoms): 25 s on one H200.", "HSE06 relaxation and search for lower states, in the DFT code, 2 runs (168 atoms): 27 s each on one H100.", "HSE06 relaxations and searches for lower states under strain of the perfect supercell, in the DFT code, 4 runs (168 atoms): 36 to 72 s each on one H200.", "HSE06 relaxations and searches for lower states under strain, in the DFT code, 2 runs (168 atoms): 151 to 181 s each on one H100.", "HSE06 relaxations and searches for lower states under strain of the perfect supercell, in the DFT code (168 atoms): 38 s on one H100.", "DD-r²SCAN relaxation and search for lower states of the perfect supercell, in the DFT code (168 atoms): 33 s on one H100.", "DD-r²SCAN relaxation and search for lower states, in the DFT code, 2 runs (168 atoms): 36 to 43 s each on one H100.", "r²SCAN relaxation and search for lower states of the perfect supercell, in the DFT code (168 atoms): 95 s on 8 vCPUs (AMD EPYC).", "r²SCAN relaxation and search for lower states, in the DFT code, 2 runs (168 atoms): 158 to 220 s each on 8 vCPUs (AMD EPYC 9755)."]}